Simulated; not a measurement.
{"series": "Pairs of Si on a site of Y with a defect on a site of O in bixbyite Y2O3, at the charge +1", "what_changes": "the partner", "about": "These values are gathered from the members' own records, and the series may have further members that aren't given here. A pair of members is compared in the methods that have both. The methods disagree on it if two put it in opposite orders, each by more than any stated margin, and it's otherwise too close to tell if one is within that margin. Signs are counted likewise. A percentage is null where the mean size is within the margin. Agreement between methods doesn't show that they're right.", "quantities": [{"quantity": "the relaxation volume with the Fermi level tied to the conduction band's edge, in Å³", "methods_and_checks": ["Plane-wave PAW DFT, from supercells' stresses, with each method on its own lattice. Against measurements, and as a share of their mean size, HSE06 missed the volumes of 12 dopants in Si, Ge, GaAs and diamond by 20% on average, the pressure shifts of 16 levels in Si, Ge, GaAs and InP by 19%, and the traceless dipoles of 6 defects in Si and diamond by 26%, with every clear sign right. Most of those levels' shifts are largely the band's own. No other host was checked, and so no oxide or nitride."], "members": [{"member": "N on a site of O", "HSE06": -5.9, "DD-r²SCAN": -6.2, "r²SCAN": -6.7}, {"member": "a vacancy of O", "HSE06": -4.2, "DD-r²SCAN": -4.6, "r²SCAN": -4.6}], "agreement": {"margin": 0.7, "all methods": {"on_each_member's_sign": {"agree": 2, "disagree": 0}, "on_each_pair's_order": {"agree": 1, "disagree": 0}}, "DD-r²SCAN against HSE06": {"on_each_member's_sign": {"agree": 2, "disagree": 0}, "on_each_pair's_order": {"agree": 1, "disagree": 0}, "mean_difference": -0.35, "mean_absolute_difference_as_percent_of_the_mean_size": 6.9, "mean_absolute_difference_in_changes_between_members_as_percent_of_their_mean_size": 5.9}, "r²SCAN against HSE06": {"on_each_member's_sign": {"agree": 2, "disagree": 0}, "on_each_pair's_order": {"agree": 1, "disagree": 0}, "mean_difference": -0.6, "mean_absolute_difference_as_percent_of_the_mean_size": 11.9, "mean_absolute_difference_in_changes_between_members_as_percent_of_their_mean_size": 23.5}}}]}